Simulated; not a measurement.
{"formula": "SrCu5In2", "space_group": "Immm", "property": "Bader charges", "method": {"name": "r²SCAN, with Bader's analysis of the density", "program": "our DFT code", "known_error": "In our tests on over 100 crystals, our DFT code's and VASP's mean charges of an element differed by 0.01 e in the median, and by about 0.3 e at most, in perchlorates, where our DFT code's match a calculation with all the electrons."}, "notes": ["Sites are numbered by element in the order of the structure's list, and are given only where an element's atoms differ by 0.05 e or more.", "A Bader charge is not an oxidation state: in a salt it's usually smaller, and in an alloy it also counts how the atoms share the space.", "Our own script averages the atoms' charges, and gives any maximum of the density on a bond between two like atoms of a non-metal or metalloid to those atoms.", "Electrons between the atoms, as in an electride, count as an atom's unless the density has a maximum there."], "structure": {"cell": {"a": 4.009, "b": 6.683, "c": 10.998}, "sites": [["Sr", "2a", 0, 0, 0], ["Cu", "2d", 0.5, 0, 0.5], ["Cu", "8l", 0, 0.1773, 0.3882], ["In", "4j", 0.5, 0, 0.255]], "relaxed_in": "r²SCAN", "starting_structure": "a guess, made by putting other elements into a known structure and scaling its cell"}, "values": {"mean_charges_e": {"Sr": 1.36, "Cu": -0.3, "In": 0.08}, "charges_of_unlike_sites_e": {"Cu1": -0.16, "Cu2": -0.34}, "mean_basin_volumes_Å3": {"Sr": 18.7, "Cu": 16.4, "In": 23.3}}, "ground_state": {"method": "r²SCAN", "program": "our DFT code", "energy_above_hull_meV_per_atom": 187, "magnetic_order": "none"}, "run_times": {"this_property": ["Our DFT code, r²SCAN single point with Bader charges (8 atoms, 648 k-points): 37 s on 4 vCPUs (AMD EPYC)."]}}